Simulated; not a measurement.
{"solid": "Ni5P2", "about": "A crystal that was tested as a rival to conductors in their atomic layer deposition. It may be unstable, or no solid at these temperatures. It was relaxed from a database's structure, with no shaking. No other forms were searched, so this needn't be the lowest or the usual one.", "method": "Plane-wave PAW DFT, with no Hubbard U or spin–orbit coupling. rev-vdW-DF2 made the structures, and the other functionals are single points on those. Each energy had a search for lower electronic states, and is extrapolated to no smearing. optB88-vdW is close kin to rev-vdW-DF2, so their agreement shows little, and RPBE has no dispersion, which leaves layered and molecular crystals strained or unbound. Every functional's thermal terms come from rev-vdW-DF2's harmonic phonons (by phonopy), at a fixed volume, with no electronic, magnetic or configurational entropy. Melting, sublimation and other changes of phase are ignored.", "lab_check": "This sort of solid hasn't been checked against measurements here.", "formation_in_eV_an_atom": {"from": "solid Ni and black phosphorus", "static_energy": {"rev-vdW-DF2": -0.455, "r²SCAN+rVV10": -0.47, "optB88-vdW": -0.401, "RPBE": -0.436}, "agreement_on_that": "The methods agree on the sign, and range over 0.07 eV an atom, or 16% of their mean.", "enthalpy_at_298_K": {"rev-vdW-DF2": -0.455, "r²SCAN+rVV10": -0.47, "optB88-vdW": -0.401, "RPBE": -0.436}, "free_energy_at_200_°C": {"rev-vdW-DF2": -0.467, "r²SCAN+rVV10": -0.482, "optB88-vdW": -0.414, "RPBE": -0.449}, "free_energy_at_300_°C": {"rev-vdW-DF2": -0.47, "r²SCAN+rVV10": -0.485, "optB88-vdW": -0.416, "RPBE": -0.451}, "free_energy_at_400_°C": {"rev-vdW-DF2": -0.472, "r²SCAN+rVV10": -0.488, "optB88-vdW": -0.419, "RPBE": -0.454}}, "in_rev-vdW-DF2": {"space_group": "P6_3cm (185)", "volume_in_Å³_an_atom": 10.84, "shortest_distances_in_Å": {"Ni–Ni": 2.422, "Ni–P": 2.175}, "structure": {"cell": {"a_Å": 6.562, "b_Å": 6.562, "c_Å": 12.21, "alpha": 90.0, "beta": 90.0, "gamma": 120.0}, "fractional_positions": "Ni 0.0000 0.0000 0.5749; Ni 0.0000 0.0000 0.0749; Ni 0.6667 0.3333 0.4385; Ni 0.3333 0.6667 0.4385; Ni 0.3333 0.6667 0.9385; Ni 0.6667 0.3333 0.9385; Ni 0.7653 0.0000 0.4026; Ni 0.2347 0.2347 0.4026; Ni 0.0000 0.7653 0.4026; Ni 0.2347 0.0000 0.9026; Ni 0.7653 0.7653 0.9026; Ni 0.0000 0.2347 0.9026; Ni 0.3851 0.0000 0.3061; Ni 0.6149 0.6149 0.3061; Ni 0.0000 0.3851 0.3061; Ni 0.6149 0.0000 0.8061; Ni 0.3851 0.3851 0.8061; Ni 0.0000 0.6149 0.8061; Ni 0.6929 0.0000 0.1954; Ni 0.3071 0.3071 0.1954; Ni 0.0000 0.6929 0.1954; Ni 0.3071 0.0000 0.6954; Ni 0.6929 0.6929 0.6954; Ni 0.0000 0.3071 0.6954; Ni 0.3836 0.0000 0.0872; Ni 0.6164 0.6164 0.0872; Ni 0.0000 0.3836 0.0872; Ni 0.6164 0.0000 0.5872; Ni 0.3836 0.3836 0.5872; Ni 0.0000 0.6164 0.5872; P 0.0000 0.0000 0.2669; P 0.0000 0.0000 0.7669; P 0.6667 0.3333 0.2339; P 0.3333 0.6667 0.2339; P 0.3333 0.6667 0.7339; P 0.6667 0.3333 0.7339; P 0.3250 0.0000 0.5022; P 0.6750 0.6750 0.5022; P 0.0000 0.3250 0.5022; P 0.6750 0.0000 0.0022; P 0.3250 0.3250 0.0022; P 0.0000 0.6750 0.0022"}, "phonons": {"atoms_in_the_supercell": 126, "highest_in_cm⁻¹_with_no_LO–TO_splitting": 432, "zero_point_energy_in_eV_an_atom": 0.04, "entropy_at_298_K_in_J/K_a_mole_of_formula_units": 201.1}}, "doubts": ["Some of these results are doubtful; see the notes after them."], "notes_on_the_results": {"doubts": ["4.8% of its modes are imaginary, down to 96i cm⁻¹, so either this structure would distort or the supercell or its k-mesh is too small. They count as 50 cm⁻¹, which makes its entropy doubtful."]}, "run_times": ["rev-vdW-DF2 relaxation of a crystal (42 atoms): 25 s on 16 vCPUs (AMD EPYC).", "rev-vdW-DF2 single point, with a search for lower electronic states (42 atoms): 108 s on 16 vCPUs (AMD EPYC).", "r²SCAN+rVV10 single point, with a search for lower electronic states (42 atoms): 173 s on 16 vCPUs (AMD EPYC).", "optB88-vdW single point, with a search for lower electronic states (42 atoms): 82 s on 16 vCPUs (AMD EPYC).", "RPBE single point, with a search for lower electronic states (42 atoms): 76 s on 16 vCPUs (AMD EPYC).", "rev-vdW-DF2 forces for phonopy's finite displacements, in the DFT code (126 atoms): 1,630 s on 16 vCPUs (AMD EPYC)."]}